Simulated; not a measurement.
{"material": "P3₁21 Te(10-10) on P4/nmm AcOBr(001)", "family": "junctions of semiconductors and insulators", "design": {"substrate": "AcOBr", "film": "Te", "fit": 1}, "method": "One abrupt interface between two stoichiometric slabs in vacuum, at 0 K, with the film strained to the substrate. Indices are on the axes of each space group's standard setting. Each crystal was relaxed beforehand in r²SCAN+rVV10 in VASP. The learned potential PET-MAD ranked its faces and endings, and with D3 chose the arrangement, and but for magnetic metals and some other magnets set the film's thinning and inner displacements and each slab's far face, which DFT holds as they are. r²SCAN+rVV10 in our DFT code (PAW, 480 eV, dipole correction) relaxed up to 6 Å on each side of the interface, and the same atoms of each slab alone, for up to three pairs of endings. The values are those of the pair with the highest work of separation less the cost of its two cuts, which is the potential's less what the bare slabs gain in DFT. Band edges are those of the unstrained bulk crystals in HSE06, plus any spin–orbit shift from r²SCAN in VASP, lined up by the atoms' potentials in each slab's middle, and followed to the interface along any field there.", "check_against_measurements": {"summary": "The valence offsets were compared with published measurements on 103 pairs, whatever face was measured, and the conduction offsets on 40, many of them derived from measured gaps. They were 0.91 and 0.93 eV off (root mean square). Half of the valence offsets were within 0.38 eV, but 19 missed by over 1 eV, and the worst by 3.9 eV. Sorted afterwards, those with a face that is said to be made neutral by a partly filled plane, or with a warning of a field, did no better than predicting no change, and those with a gap of over 6 eV were about 1.2 eV off. The work and the dipole are unchecked. About a fifth of the library was added after this comparison: most of its magnets, ordered alloys and semimetals, every crystal of over 24 atoms, and those with Pr, Nd or a noble gas.", "properties": {"valence offset": {"bar": "missed, with a mean error in a change of 0.92 eV, against a bar of 0.35 and 1.76 for predicting no change", "least_change_taken_as_resolved": "0.95 eV"}, "conduction offset": {"bar": "missed, with a mean error in a change of 0.70 eV, against a bar of 0.35 and 1.42 for predicting no change", "least_change_taken_as_resolved": "0.95 eV"}}}, "warnings": ["Nothing tests how far the two crystals would react in time, or whether this interface could be grown. Other faces, endings or oxygen contents can give very different values."], "substrate": {"formula": "AcOBr", "space_group": "P4/nmm", "lattice_lengths_A": [4.295, 4.295, 7.497], "face": "(001)", "cells_in_the_ending": 1, "outer_planes_before_relaxing": "Br, Ac at 1.5 Å, O₂ at 2.7 Å", "on_the_relaxed_bare_face": "each element's outermost atom lies at a depth of 0.0 Å for Br, 1.6 Å for Ac and 2.8 Å for O", "hse06_gap_eV": 5.18, "r2scan_rvv10_gap_without_spin_orbit_coupling_eV": 4.58, "spin_orbit_coupling_included": true, "bare_ionisation_energy_eV": 7.47, "bare_electron_affinity_eV": 2.29}, "film": {"formula": "Te", "space_group": "P3_121", "lattice_lengths_A": [4.467, 4.467, 5.95], "face": "(10-10)", "cells_in_the_ending": 1, "outer_planes_before_relaxing": "Te, Te at 1.0 Å, Te at 2.1 Å", "note": "The lattice lengths are the unstrained crystal's, and the bare levels the strained film's.", "hse06_gap_eV": 0.41, "r2scan_rvv10_gap_without_spin_orbit_coupling_eV": 0.34, "spin_orbit_coupling_included": true, "bare_ionisation_energy_eV": 4.61, "bare_electron_affinity_eV": 4.19}, "fit": "3 cells of Te(10-10) on 4 of AcOBr(001), with [1-210] along [100], in 73.8 Å² and 126 atoms; the film is strained by −3.8% and −3.9% in the plane and +5.7% along its normal", "values": {"valence_offset_eV": 2.77, "conduction_offset_eV": -2.01, "work_of_separation_J_per_m2": 0.23, "shortest_distance_across_A": 3.57, "interface_dipole_eV": -0.1, "alignment": "straddling (type I), with the lower conduction edge in Te and the higher valence edge in Te"}, "standard_errors": {}, "definitions": {"valence_offset_eV": "The film's valence edge less the substrate's.", "conduction_offset_eV": "The film's conduction edge less the substrate's.", "work_of_separation_J_per_m2": "The energy to part the interface into two relaxed slabs, with the film still strained.", "shortest_distance_across_A": "The shortest distance between an atom of the substrate and one of the film.", "interface_dipole_eV": "How far joining raises the film's levels against the substrate's, from where a common vacuum level puts them."}, "search": ["the learned potential PET-MAD, with D3's dispersion, relaxed 32 placings, and has a work of separation of 0.35 J/m² for this one", "AcOBr ends, before relaxing and in one cell of its face, in Br, Ac at 1.5 Å, O₂ at 2.7 Å", "Te ends, before relaxing and in one cell of its face, in Te, Te at 1.0 Å, Te at 2.1 Å", "Te is chiral, and the search may have laid it in either hand"], "other_endings": [], "bonding": "shortest distance across 3.57 Å (Te–Br, the film's atom first); contacts within 1.17 times their covalent radii and 0.7 Å of both atoms' shortest: none", "structure": {"cell_A": [[4.295, 0.0, 0.0], [0.0, 17.179, 0.0], [0.0, 0.0, 60.48]], "symbols": "Br Ac O O Ac Br Br Ac O O Ac Br Br Ac O O Ac Br Br Ac O O Ac Br Br Ac O O Ac Br Br Ac O O Ac Br Br Ac O O Ac Br Br Ac O O Ac Br Br Ac O O Ac Br Br Ac O O Ac Br Br Ac O O Ac Br Br Ac O O Ac Br Te Te Te Te Te Te Te Te Te Te Te Te Te Te Te Te Te Te Te Te Te Te Te Te Te Te Te Te Te Te Te Te Te Te Te Te Te Te Te Te Te Te Te Te Te Te Te Te Te Te Te Te Te Te", "substrate_atoms": 72, "positions_from_the_learned_potential_A": [[2.14, 0.01, 7.32], [0.0, 2.15, 8.88], [0.01, 0.0, 10.11], [2.15, 2.15, 10.11], [2.15, 0.0, 11.35], [0.0, 2.15, 12.81], [2.15, 0.0, 14.83], [0.0, 2.15, 16.32], [0.0, 0.0, 17.57], [2.15, 2.15, 17.57], [2.15, 0.0, 18.82], [0.0, 2.15, 20.31], [2.15, 0.0, 22.33], [0.0, 2.14, 23.79], [0.01, 17.16, 25.01], [2.16, 2.14, 24.98], [2.15, 0.01, 26.27], [0.03, 2.2, 27.57], [2.14, 4.3, 7.32], [0.0, 6.45, 8.88], [0.01, 4.3, 10.11], [2.15, 6.45, 10.11], [2.15, 4.3, 11.35], [0.0, 6.44, 12.81], [2.15, 4.29, 14.83], [0.0, 6.44, 16.32], [0.0, 4.29, 17.57], [2.15, 6.44, 17.57], [2.15, 4.29, 18.82], [0.0, 6.44, 20.31], [2.15, 4.29, 22.33], [4.29, 6.47, 23.83], [0.01, 4.31, 24.97], [2.15, 6.46, 25.03], [2.15, 4.29, 26.23], [4.29, 6.28, 27.72], [2.14, 8.6, 7.32], [0.0, 10.74, 8.88], [0.01, 8.59, 10.11], [2.15, 10.74, 10.11], [2.15, 8.59, 11.35], [0.0, 10.74, 12.81], [2.15, 8.59, 14.83], [0.0, 10.74, 16.32], [0.0, 8.59, 17.57], [2.15, 10.74, 17.57], [2.15, 8.59, 18.82], [0.0, 10.74, 20.31], [2.15, 8.59, 22.33], [4.29, 10.74, 23.91], [0.01, 8.59, 25.1], [2.15, 10.73, 25.11], [2.15, 8.56, 26.37], [4.28, 10.72, 27.8], [2.14, 12.89, 7.32], [0.0, 15.04, 8.88], [0.01, 12.89, 10.11], [2.15, 15.04, 10.11], [2.15, 12.89, 11.35], [0.0, 15.03, 12.81], [2.15, 12.88, 14.83], [0.0, 15.03, 16.32], [0.0, 12.88, 17.57], [2.15, 15.03, 17.57], [2.15, 12.88, 18.82], [0.0, 15.03, 20.31], [2.15, 12.88, 22.33], [0.0, 15.01, 23.86], [0.01, 12.88, 25.11], [2.15, 15.02, 25.06], [2.15, 12.89, 26.39], [0.01, 15.13, 27.72], [0.18, 6.47, 53.16], [2.71, 4.51, 52.17], [0.22, 2.58, 51.03], [2.41, 6.15, 48.94], [0.63, 4.18, 47.88], [2.45, 2.27, 46.81], [0.31, 6.09, 44.85], [2.78, 4.18, 43.79], [0.31, 2.27, 42.72], [2.46, 6.09, 40.76], [0.63, 4.18, 39.7], [2.45, 2.27, 38.64], [0.31, 6.09, 36.67], [2.78, 4.18, 35.62], [0.26, 2.22, 34.54], [2.46, 5.78, 32.13], [0.68, 3.78, 31.16], [2.46, 1.69, 30.38], [0.18, 0.75, 53.16], [2.71, 15.96, 52.17], [0.22, 14.03, 51.03], [2.41, 0.42, 48.94], [0.63, 15.63, 47.88], [2.45, 13.72, 46.81], [0.31, 0.36, 44.85], [2.78, 15.63, 43.79], [0.31, 13.72, 42.72], [2.46, 0.36, 40.76], [0.63, 15.63, 39.7], [2.45, 13.72, 38.64], [0.31, 0.36, 36.67], [2.78, 15.63, 35.62], [0.28, 13.67, 34.54], [2.41, 17.16, 32.59], [0.55, 15.3, 31.44], [2.37, 13.35, 30.38], [0.18, 12.2, 53.16], [2.71, 10.23, 52.17], [0.22, 8.3, 51.03], [2.41, 11.88, 48.94], [0.63, 9.91, 47.88], [2.45, 7.99, 46.81], [0.31, 11.81, 44.85], [2.78, 9.91, 43.79], [0.31, 7.99, 42.72], [2.46, 11.81, 40.76], [0.63, 9.91, 39.7], [2.45, 7.99, 38.64], [0.31, 11.81, 36.67], [2.78, 9.91, 35.62], [0.28, 7.91, 34.53], [2.43, 11.55, 32.57], [0.56, 9.71, 31.45], [2.38, 7.92, 30.24]], "relaxed_positions_A": [[2.14, 0.01, 7.32], [0.0, 2.15, 8.88], [0.01, 0.0, 10.11], [2.15, 2.15, 10.11], [2.15, 0.0, 11.35], [0.0, 2.15, 12.81], [2.15, 0.0, 14.83], [0.0, 2.15, 16.32], [0.0, 0.0, 17.57], [2.15, 2.15, 17.57], [2.15, 0.0, 18.82], [0.0, 2.15, 20.31], [2.15, 0.0, 22.33], [0.0, 2.14, 23.78], [-0.0, 17.17, 25.03], [2.15, 2.14, 25.01], [2.15, 0.01, 26.27], [0.03, 2.18, 27.73], [2.14, 4.3, 7.32], [0.0, 6.45, 8.88], [0.01, 4.3, 10.11], [2.15, 6.45, 10.11], [2.15, 4.3, 11.35], [0.0, 6.44, 12.81], [2.15, 4.29, 14.83], [0.0, 6.44, 16.32], [0.0, 4.29, 17.57], [2.15, 6.44, 17.57], [2.15, 4.29, 18.82], [0.0, 6.44, 20.31], [2.15, 4.29, 22.33], [4.29, 6.46, 23.8], [0.0, 4.3, 25.0], [2.14, 6.46, 25.04], [2.15, 4.3, 26.24], [4.29, 6.34, 27.83], [2.14, 8.6, 7.32], [0.0, 10.74, 8.88], [0.01, 8.59, 10.11], [2.15, 10.74, 10.11], [2.15, 8.59, 11.35], [0.0, 10.74, 12.81], [2.15, 8.59, 14.83], [0.0, 10.74, 16.32], [0.0, 8.59, 17.57], [2.15, 10.74, 17.57], [2.15, 8.59, 18.82], [0.0, 10.74, 20.31], [2.15, 8.59, 22.33], [4.29, 10.74, 23.85], [-0.01, 8.59, 25.09], [2.14, 10.73, 25.1], [2.14, 8.57, 26.33], [4.26, 10.71, 27.92], [2.14, 12.89, 7.32], [0.0, 15.04, 8.88], [0.01, 12.89, 10.11], [2.15, 15.04, 10.11], [2.15, 12.89, 11.35], [0.0, 15.03, 12.81], [2.15, 12.88, 14.83], [0.0, 15.03, 16.32], [0.0, 12.88, 17.57], [2.15, 15.03, 17.57], [2.15, 12.88, 18.82], [0.0, 15.03, 20.31], [2.15, 12.88, 22.33], [-0.0, 15.01, 23.82], [-0.01, 12.87, 25.1], [2.14, 15.01, 25.07], [2.14, 12.88, 26.35], [-0.01, 15.1, 27.85], [0.23, 6.43, 53.34], [2.76, 4.47, 52.35], [0.27, 2.54, 51.21], [2.46, 6.11, 49.12], [0.68, 4.14, 48.06], [2.5, 2.23, 46.99], [0.36, 6.05, 45.03], [2.83, 4.14, 43.97], [0.36, 2.23, 42.9], [2.51, 6.05, 40.94], [0.68, 4.14, 39.88], [2.5, 2.23, 38.82], [0.36, 6.05, 36.85], [2.83, 4.14, 35.79], [0.33, 2.18, 34.72], [2.45, 5.85, 32.65], [0.63, 3.9, 31.62], [2.43, 1.88, 30.76], [0.23, 0.71, 53.34], [2.76, 15.92, 52.35], [0.27, 13.99, 51.21], [2.46, 0.38, 49.12], [0.68, 15.59, 48.06], [2.5, 13.68, 46.99], [0.36, 0.32, 45.03], [2.83, 15.59, 43.97], [0.36, 13.68, 42.9], [2.51, 0.32, 40.94], [0.68, 15.59, 39.88], [2.5, 13.68, 38.82], [0.36, 0.32, 36.85], [2.83, 15.59, 35.79], [0.34, 13.63, 34.72], [2.47, 17.26, 32.88], [0.66, 15.38, 31.75], [2.42, 13.42, 30.69], [0.23, 12.16, 53.34], [2.76, 10.19, 52.35], [0.27, 8.26, 51.21], [2.46, 11.84, 49.12], [0.68, 9.87, 48.06], [2.5, 7.95, 46.99], [0.36, 11.77, 45.03], [2.83, 9.87, 43.97], [0.36, 7.95, 42.9], [2.51, 11.77, 40.94], [0.68, 9.87, 39.88], [2.5, 7.95, 38.82], [0.36, 11.77, 36.85], [2.83, 9.87, 35.79], [0.33, 7.9, 34.72], [2.46, 11.6, 32.82], [0.62, 9.7, 31.77], [2.41, 7.81, 30.67]], "largest_force_eV_per_A": 0.041}, "run_times": ["structure search with the learned potential PET-MAD and D3 (126 atoms): 129 s on 16 vCPUs (Intel Xeon).", "r²SCAN+rVV10 potentials and edges of a bulk crystal in our DFT code (6 atoms): 6 s on 16 vCPUs (AMD EPYC).", "HSE06 band edges of a bulk crystal in our DFT code (6 atoms): 75 s on 16 vCPUs (AMD EPYC).", "r²SCAN+rVV10 potentials and edges of a bulk crystal in our DFT code (3 atoms): 4 s on 16 vCPUs (AMD EPYC).", "HSE06 band edges of a bulk crystal in our DFT code (3 atoms): 7 s on 16 vCPUs (AMD EPYC).", "r²SCAN+rVV10 relaxation of a slab in our DFT code (126 atoms): 2,864 s on 60 vCPUs (Intel Xeon).", "r²SCAN+rVV10 single point of a slab in our DFT code (126 atoms): 755 s on 60 vCPUs (Intel Xeon).", "r²SCAN+rVV10 relaxation of a slab in our DFT code (72 atoms): 305 s on 16 vCPUs (Intel Xeon).", "r²SCAN+rVV10 single point of a slab in our DFT code (72 atoms): 183 s on 16 vCPUs (Intel Xeon).", "r²SCAN+rVV10 relaxation of a slab in our DFT code (54 atoms): 225 s on 16 vCPUs (Intel Xeon).", "r²SCAN+rVV10 single point of a slab in our DFT code (54 atoms): 61 s on 16 vCPUs (AMD EPYC)."]}